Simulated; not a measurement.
{"formula": "FrMnP", "space_group": "P4/nmm", "property": "Bader charges", "method": {"name": "r²SCAN+rVV10, with Bader's analysis of the density", "program": "our DFT code", "known_error": "In our tests on over 100 crystals, our DFT code's and VASP's mean charges of an element differed by 0.01 e in the median, and by about 0.3 e at most, in perchlorates, where our DFT code's match a calculation with all the electrons."}, "notes": ["A Bader charge is not an oxidation state: in a salt it's usually smaller, and in an alloy it also counts how the atoms share the space.", "Our own script averages the atoms' charges, and gives any maximum of the density on a bond between two like atoms of a non-metal or metalloid to those atoms.", "The values leave out spin–orbit coupling.", "The remaining notes are on the crystal's structure and ground state.", "Nearly all the compounds of Fr from which the hull is built are copies of like elements' compounds, so a missing competing phase is likelier than usual.", "Without a U, the gap in r²SCAN+rVV10 of a compound with moments on an open d shell can be several times too narrow.", "r²SCAN+rVV10 can choose the wrong magnetic order, or give one to a crystal that really has none."], "caution": "The crystal's structure or ground state is in some doubt; see the notes after the results.", "values": {"mean_charges_e": {"Fr": 0.66, "Mn": 0.87, "P": -1.53}, "mean_basin_volumes_Å3": {"Fr": 41.0, "Mn": 13.5, "P": 29.4}}, "structure": {"origin_choice": 2, "cell": {"a": 4.217, "c": 9.441}, "sites": [["Fr", "2c", 0.25, 0.25, 0.3386], ["Mn", "2a", 0.75, 0.25, 0], ["P", "2c", 0.25, 0.25, 0.8616]], "relaxed_in": "r²SCAN+rVV10", "starting_structure": "a guess, made by putting other elements into another crystal's structure, with its cell estimated from like compounds, by learned potentials and a fit to DFT's volumes"}, "ground_state": {"method": "r²SCAN+rVV10", "program": "our DFT code", "energy_above_hull_meV_per_atom": 0, "magnetic_order": "antiferromagnetic"}, "notes_on_the_results": {"notes": ["The remaining notes are on the crystal's structure and ground state.", "The crystal's relaxation moved far from the starting structure."]}, "run_times": {"this_property": ["Our DFT code, r²SCAN+rVV10 single point with Bader charges (12 atoms, 128 k-points, spin-polarised): 11 s on 16 vCPUs (AMD EPYC)."]}}